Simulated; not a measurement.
{"material": "P2₁/c As₂S₃(010) on R-3c Ba₃W₂O₉(01-12)", "family": "junctions of semiconductors and insulators", "design": {"substrate": "Ba3W2O9", "film": "As2S3", "fit": 1}, "method": "One abrupt interface between two stoichiometric slabs in vacuum, at 0 K, with the film strained to the substrate. Indices are on the axes of each space group's standard setting. Each crystal was relaxed beforehand in r²SCAN+rVV10 in VASP. The learned potential PET-MAD ranked its faces and endings, and with D3 chose the arrangement, and but for magnetic metals and some other magnets set the film's thinning and inner displacements and each slab's far face, which DFT holds as they are. r²SCAN+rVV10 in our DFT code (PAW, 480 eV, dipole correction) relaxed up to 6 Å on each side of the interface, and the same atoms of each slab alone, for up to three pairs of endings. The values are those of the pair with the highest work of separation less the cost of its two cuts, which is the potential's less what the bare slabs gain in DFT. Band edges are those of the unstrained bulk crystals in HSE06, plus any spin–orbit shift from r²SCAN in VASP, lined up by the atoms' potentials in each slab's middle, and followed to the interface along any field there.", "check_against_measurements": {"summary": "The valence offsets were compared with published measurements on 103 pairs, whatever face was measured, and the conduction offsets on 40, many of them derived from measured gaps. They were 0.91 and 0.93 eV off (root mean square). Half of the valence offsets were within 0.38 eV, but 19 missed by over 1 eV, and the worst by 3.9 eV. Sorted afterwards, those with a face that is said to be made neutral by a partly filled plane, or with a warning of a field, did no better than predicting no change, and those with a gap of over 6 eV were about 1.2 eV off. The work and the dipole are unchecked. About a fifth of the library was added after this comparison: most of its magnets, ordered alloys and semimetals, every crystal of over 24 atoms, and those with Pr, Nd or a noble gas.", "properties": {"valence offset": {"bar": "missed, with a mean error in a change of 0.92 eV, against a bar of 0.35 and 1.76 for predicting no change", "least_change_taken_as_resolved": "0.95 eV"}, "conduction offset": {"bar": "missed, with a mean error in a change of 0.70 eV, against a bar of 0.35 and 1.42 for predicting no change", "least_change_taken_as_resolved": "0.95 eV"}}}, "warnings": ["Only those faces of Ba₃W₂O₉ that have small cells were tried, so it may have one of lower energy.", "Nothing tests how far the two crystals would react in time, or whether this interface could be grown. Other faces, endings or oxygen contents can give very different values."], "caution": "Some of these results are doubtful; see the notes after them.", "substrate": {"formula": "Ba3W2O9", "space_group": "R-3c", "lattice_lengths_A": [10.1, 10.1, 13.839], "face": "(01-12)", "cells_in_the_ending": 1, "outer_planes_before_relaxing": "O₂, Ba₂O₂ at 0.9 Å, W₂O₂ at 1.6 Å, O₂ at 1.8 Å (the cut goes through a plane of O₄, and leaves it partly filled, with O₂)", "on_the_relaxed_bare_face": "each element's outermost atom lies at a depth of 0.0 Å for O, 1.0 Å for Ba and 1.3 Å for W", "hse06_gap_eV": 4.92, "r2scan_rvv10_gap_without_spin_orbit_coupling_eV": 3.89, "spin_orbit_coupling_included": true, "bare_ionisation_energy_eV": 7.13, "bare_electron_affinity_eV": 2.2}, "film": {"formula": "As2S3", "space_group": "P2_1/c", "lattice_lengths_A": [4.258, 9.609, 12.206], "face": "(010)", "cells_in_the_ending": 1, "outer_planes_before_relaxing": "S₂, As₂S at 0.9 Å, As₂S at 2.0 Å, S₂ at 2.7 Å", "on_the_relaxed_bare_face": "each element's outermost atom lies at a depth of 0.0 Å for S and 0.7 Å for As", "note": "The lattice lengths are the unstrained crystal's, and the bare levels the strained film's.", "hse06_gap_eV": 2.7, "r2scan_rvv10_gap_without_spin_orbit_coupling_eV": 2.06, "spin_orbit_coupling_included": true, "bare_ionisation_energy_eV": 6.35, "bare_electron_affinity_eV": 3.65}, "fit": "3 cells of As₂S₃(010) on 2 of Ba₃W₂O₉(01-12), with [100] along [2-201], in 150.2 Å² and 344 atoms; the film is strained by +4.8% and −2.2% in the plane and −0.8% along its normal", "values": {"valence_offset_eV": 0.74, "conduction_offset_eV": -1.48, "work_of_separation_J_per_m2": 0.35, "shortest_distance_across_A": 2.63, "interface_dipole_eV": -0.03, "alignment": "straddling (type I), with the lower conduction edge in As₂S₃ and the higher valence edge in As₂S₃"}, "standard_errors": {}, "definitions": {"valence_offset_eV": "The film's valence edge less the substrate's.", "conduction_offset_eV": "The film's conduction edge less the substrate's.", "work_of_separation_J_per_m2": "The energy to part the interface into two relaxed slabs, with the film still strained.", "shortest_distance_across_A": "The shortest distance between an atom of the substrate and one of the film.", "interface_dipole_eV": "How far joining raises the film's levels against the substrate's, from where a common vacuum level puts them."}, "search": ["the learned potential PET-MAD, with D3's dispersion, relaxed 32 placings, and has a work of separation of 0.38 J/m² for this one", "Ba₃W₂O₉ ends, before relaxing and in one cell of its face, in O₂, Ba₂O₂ at 0.9 Å, W₂O₂ at 1.6 Å, O₂ at 1.8 Å (the cut goes through a plane of O₄, and leaves it partly filled, with O₂)", "As₂S₃ ends, before relaxing and in one cell of its face, in S₂, As₂S at 0.9 Å, As₂S at 2.0 Å, S₂ at 2.7 Å"], "other_endings": [], "bonding": "shortest distance across 2.63 Å (As–O, the film's atom first); contacts within 1.17 times their covalent radii and 0.7 Å of both atoms' shortest: S–Ba 4.7 per nm² at 3.28–3.70 Å, As–Ba 0.7 per nm² at 3.61 Å", "structure": {"cell_A": [[7.435, 10.1, 0.0], [-7.435, 10.1, 0.0], [0.0, 0.0, 53.76]], "symbols": "O O Ba Ba O O W W O O O O Ba Ba O O O O O O W W O O Ba Ba O O O O Ba Ba O O W W O O O O Ba Ba O O O O O O W W O O Ba Ba O O O O Ba Ba O O W W O O O O Ba Ba O O O O O O W W O O Ba Ba O O O O Ba Ba O O W W O O O O Ba Ba O O O O O O W W O O Ba Ba O O O O Ba Ba O O W W O O O O Ba Ba O O O O O O W W O O Ba Ba O O O O Ba Ba O O W W O O O O Ba Ba O O O O O O W W O O Ba Ba O O O O Ba Ba O O W W O O O O Ba Ba O O O O O O W W O O Ba Ba O O O O Ba Ba O O W W O O O O Ba Ba O O O O O O W W O O Ba Ba O O S S As As S S As As S S S S As As S S As As S S S S As As S S As As S S S S As As S S As As S S S S As As S S As As S S S S As As S S As As S S S S As As S S As As S S S S As As S S As As S S S S As As S S As As S S S S As As S S As As S S S S As As S S As As S S S S As As S S As As S S", "substrate_atoms": 224, "positions_from_the_learned_potential_A": [[0.38, 1.06, 6.77], [-3.34, 14.1, 6.77], [1.54, 3.4, 7.76], [-2.17, 11.75, 7.77], [1.57, 8.51, 7.57], [-2.15, 16.74, 7.57], [-6.44, 10.11, 8.1], [-2.72, 15.14, 8.1], [-4.8, 10.95, 8.36], [-1.08, 14.31, 8.36], [6.58, 9.45, 8.55], [2.86, 5.7, 8.56], [0.08, 6.86, 9.33], [3.8, 8.3, 9.33], [0.16, 1.53, 9.42], [-3.56, 13.62, 9.42], [-2.56, 15.86, 10.1], [1.16, 9.39, 10.1], [1.38, 4.23, 10.27], [-2.33, 10.92, 10.27], [3.0, 5.03, 10.53], [-0.71, 10.13, 10.53], [2.52, 6.69, 11.09], [-1.2, 18.56, 11.08], [-5.0, 11.73, 11.13], [-1.28, 13.52, 11.13], [-3.81, 14.36, 12.04], [-0.09, 10.89, 12.04], [-0.15, 15.96, 12.18], [3.57, 9.29, 12.18], [1.03, 8.43, 13.03], [4.75, 6.72, 13.03], [0.97, 3.41, 13.07], [-2.74, 11.74, 13.07], [0.49, 5.05, 13.67], [-3.23, 10.1, 13.67], [2.08, 5.88, 13.94], [5.8, 9.27, 13.94], [-1.42, 14.41, 14.03], [-5.14, 10.84, 14.03], [-0.42, 11.82, 14.82], [-4.14, 13.43, 14.82], [-0.42, 16.62, 14.82], [3.3, 8.63, 14.82], [-3.14, 10.84, 15.61], [0.58, 4.31, 15.61], [0.8, 9.27, 15.7], [-2.92, 15.98, 15.7], [-5.05, 10.1, 15.97], [-1.33, 15.15, 15.97], [-5.53, 11.74, 16.57], [-1.82, 13.51, 16.57], [1.84, 6.72, 16.61], [5.56, 8.43, 16.61], [3.02, 9.29, 17.46], [-0.69, 15.96, 17.46], [-0.72, 10.91, 17.61], [2.99, 4.24, 17.61], [0.46, 3.38, 18.46], [-3.26, 11.77, 18.46], [0.4, 8.46, 18.5], [4.12, 6.69, 18.5], [-0.09, 10.1, 19.1], [3.63, 5.05, 19.1], [-5.93, 10.93, 19.37], [-2.21, 14.32, 19.37], [5.44, 9.36, 19.46], [1.72, 5.79, 19.46], [-1.0, 16.87, 20.25], [2.72, 8.38, 20.25], [-1.0, 11.57, 20.25], [-4.71, 13.68, 20.25], [3.72, 5.79, 21.04], [0.0, 9.36, 21.04], [0.22, 4.22, 21.13], [-3.5, 10.93, 21.13], [1.81, 5.05, 21.4], [-1.9, 10.1, 21.4], [1.33, 6.69, 22.0], [5.04, 8.46, 22.0], [-6.17, 11.77, 22.04], [-2.45, 13.48, 22.04], [2.46, 4.24, 22.88], [-1.27, 10.92, 22.88], [-1.37, 15.93, 23.1], [2.42, 9.3, 23.0], [-0.15, 18.55, 23.93], [3.56, 6.67, 23.97], [-0.24, 13.51, 24.02], [-3.95, 11.73, 23.99], [-0.72, 15.17, 24.6], [-4.43, 10.06, 24.55], [0.95, 5.85, 24.82], [4.65, 9.29, 24.79], [-2.6, 14.41, 25.06], [-6.31, 10.81, 24.99], [-1.53, 11.88, 25.72], [2.22, 3.26, 25.74], [-1.59, 16.66, 25.73], [2.15, 8.57, 25.6], [-4.28, 10.76, 26.52], [-0.56, 14.48, 26.56], [-0.33, 19.35, 26.7], [3.39, 5.86, 26.8], [-6.14, 10.1, 26.96], [-2.41, 15.14, 27.05], [0.73, 1.58, 27.53], [-2.96, 13.55, 27.64], [0.73, 6.66, 27.43], [4.44, 8.49, 27.32], [1.81, 9.06, 28.24], [-1.77, 16.16, 28.4], [0.38, 11.16, 6.77], [4.1, 14.1, 6.77], [1.54, 13.51, 7.76], [5.26, 11.75, 7.77], [-5.86, 8.51, 7.57], [-2.15, 6.64, 7.57], [1.0, 10.11, 8.1], [-2.72, 5.04, 8.1], [2.64, 10.95, 8.36], [-1.08, 4.21, 8.36], [-0.86, 9.45, 8.55], [2.86, 15.8, 8.56], [0.08, 16.96, 9.33], [-3.64, 8.3, 9.33], [0.16, 11.63, 9.42], [3.87, 13.62, 9.42], [-2.56, 5.76, 10.1], [-6.28, 9.39, 10.1], [1.38, 14.33, 10.27], [5.1, 10.92, 10.27], [3.0, 15.13, 10.53], [6.72, 10.13, 10.53], [-4.92, 6.69, 11.09], [-1.2, 8.46, 11.08], [2.44, 11.73, 11.13], [-1.28, 3.42, 11.13], [3.62, 14.36, 12.04], [-0.09, 0.79, 12.04], [-0.15, 5.86, 12.18], [-3.87, 9.29, 12.18], [1.03, 18.53, 13.03], [-2.69, 6.72, 13.03], [0.97, 13.51, 13.07], [4.69, 11.74, 13.07], [0.49, 15.15, 13.67], [4.21, 10.1, 13.67], [2.08, 15.98, 13.94], [-1.64, 9.27, 13.94], [-1.42, 4.31, 14.03], [2.3, 10.84, 14.03], [-0.42, 1.72, 14.82], [3.3, 13.43, 14.82], [-0.42, 6.52, 14.82], [-4.14, 8.63, 14.82], [4.3, 10.84, 15.61], [0.58, 14.41, 15.61], [-6.64, 9.27, 15.7], [-2.92, 5.88, 15.7], [2.39, 10.1, 15.97], [-1.33, 5.05, 15.97], [1.9, 11.74, 16.57], [-1.82, 3.41, 16.57], [1.84, 16.82, 16.61], [-1.87, 8.43, 16.61], [-4.41, 9.29, 17.46], [-0.69, 5.86, 17.46], [6.71, 10.91, 17.61], [2.99, 14.34, 17.61], [0.46, 13.48, 18.46], [4.18, 11.77, 18.46], [0.4, 18.56, 18.5], [-3.32, 6.69, 18.5], [7.35, 10.1, 19.1], [3.63, 15.15, 19.1], [1.5, 10.93, 19.37], [-2.21, 4.22, 19.37], [-2.0, 9.36, 19.46], [1.72, 15.89, 19.46], [-1.0, 6.77, 20.25], [-4.71, 8.38, 20.25], [-1.0, 1.47, 20.25], [2.72, 13.68, 20.25], [-3.71, 5.79, 21.04], [0.0, 19.46, 21.04], [0.22, 14.32, 21.13], [3.94, 10.93, 21.13], [1.81, 15.15, 21.4], [5.53, 10.1, 21.4], [1.33, 16.79, 22.0], [-2.39, 8.46, 22.0], [1.27, 11.77, 22.04], [-2.45, 3.38, 22.04], [2.45, 14.34, 22.89], [6.18, 10.91, 22.88], [-1.29, 5.85, 23.03], [-5.07, 9.31, 23.04], [-0.12, 8.45, 23.9], [-3.83, 6.66, 23.92], [-0.18, 3.4, 23.95], [3.52, 11.74, 23.97], [-0.66, 5.06, 24.53], [3.03, 10.08, 24.51], [0.9, 15.97, 24.82], [-2.81, 9.27, 24.78], [-2.55, 4.31, 24.92], [1.14, 10.81, 24.89], [5.93, 11.88, 25.7], [2.2, 13.33, 25.75], [-1.56, 6.54, 25.65], [-5.28, 8.57, 25.68], [3.12, 10.76, 26.48], [-0.54, 4.33, 26.47], [-0.37, 9.25, 26.58], [-4.04, 5.84, 26.67], [1.26, 10.08, 26.88], [-2.41, 5.0, 26.92], [0.67, 11.68, 27.43], [4.46, 13.5, 27.44], [0.79, 16.8, 27.34], [-2.9, 8.41, 27.28], [-5.57, 9.09, 28.36], [-1.77, 5.98, 28.27], [0.63, 18.88, 46.99], [3.59, 11.79, 46.89], [1.06, 16.75, 46.27], [1.41, 11.51, 46.19], [4.4, 8.43, 46.03], [0.69, 13.49, 45.24], [-2.31, 16.55, 45.04], [2.34, 8.31, 44.99], [-0.13, 16.86, 44.36], [1.87, 10.45, 44.23], [4.86, 8.62, 42.23], [-0.57, 12.31, 42.06], [4.39, 10.75, 41.47], [1.6, 12.6, 41.38], [-1.4, 15.67, 41.24], [2.32, 10.62, 40.4], [5.32, 7.55, 40.26], [-1.81, 12.44, 40.17], [3.15, 7.25, 39.58], [-1.35, 10.3, 39.41], [0.63, 18.96, 37.48], [3.56, 11.92, 37.31], [1.08, 16.83, 36.71], [1.4, 11.62, 36.62], [4.39, 8.54, 36.48], [0.68, 13.6, 35.64], [-2.32, 16.66, 35.51], [2.32, 8.41, 35.42], [-0.15, 16.96, 34.82], [1.86, 10.55, 34.65], [4.79, 8.7, 32.72], [-0.66, 12.29, 32.47], [4.32, 10.8, 31.84], [1.53, 12.61, 31.83], [-1.48, 15.65, 31.87], [2.27, 10.67, 30.81], [5.33, 7.49, 30.86], [-1.85, 12.45, 30.53], [3.18, 7.21, 30.13], [-1.4, 10.3, 29.84], [-1.85, 15.51, 46.99], [1.11, 8.42, 46.89], [-1.41, 13.38, 46.27], [-1.07, 8.14, 46.19], [1.92, 5.06, 46.03], [-1.78, 10.12, 45.24], [-4.79, 13.19, 45.04], [-0.14, 4.94, 44.99], [-2.61, 13.49, 44.36], [-0.61, 7.08, 44.23], [2.38, 5.25, 42.23], [-3.05, 8.94, 42.06], [1.91, 7.38, 41.47], [-0.88, 9.24, 41.38], [-3.87, 12.3, 41.24], [-0.16, 7.26, 40.4], [2.84, 4.18, 40.26], [-4.29, 9.07, 40.17], [0.67, 3.89, 39.58], [-3.83, 6.94, 39.41], [-1.85, 15.59, 37.48], [1.09, 8.56, 37.31], [-1.4, 13.46, 36.71], [-1.08, 8.25, 36.62], [1.91, 5.17, 36.48], [-1.8, 10.24, 35.64], [-4.8, 13.29, 35.51], [-0.16, 5.05, 35.42], [-2.63, 13.59, 34.82], [-0.62, 7.18, 34.65], [2.28, 5.21, 32.64], [-3.08, 8.96, 32.59], [1.84, 7.37, 31.97], [-0.95, 9.28, 31.84], [-3.94, 12.32, 31.57], [-0.18, 7.28, 30.85], [2.78, 4.2, 30.64], [-4.4, 9.16, 30.72], [0.61, 3.96, 29.89], [-4.08, 7.01, 30.0], [-4.33, 12.14, 46.99], [-1.37, 5.05, 46.89], [-3.89, 10.01, 46.27], [3.89, 14.87, 46.19], [-0.56, 1.7, 46.03], [-4.26, 6.76, 45.24], [0.17, 19.92, 45.04], [4.82, 11.67, 44.99], [-5.09, 10.13, 44.36], [4.35, 13.82, 44.23], [-0.1, 1.89, 42.23], [1.91, 15.67, 42.06], [-0.57, 4.01, 41.47], [-3.36, 5.87, 41.38], [-6.35, 8.94, 41.24], [-2.64, 3.89, 40.4], [0.36, 0.81, 40.26], [0.67, 15.8, 40.17], [5.63, 10.62, 39.58], [1.13, 13.67, 39.41], [-4.33, 12.23, 37.48], [-1.39, 5.19, 37.31], [-3.87, 10.09, 36.71], [-3.56, 4.89, 36.62], [-0.57, 1.81, 36.48], [-4.28, 6.87, 35.64], [-7.28, 9.93, 35.51], [4.8, 11.78, 35.42], [-5.11, 10.23, 34.82], [4.34, 13.91, 34.65], [-0.2, 1.99, 32.56], [1.86, 15.67, 32.64], [-0.66, 4.12, 31.8], [-3.44, 5.9, 31.88], [-6.47, 9.08, 31.75], [-2.75, 3.96, 30.84], [0.3, 0.88, 30.64], [0.57, 15.78, 30.79], [5.56, 10.66, 29.92], [1.02, 13.73, 29.9]], "relaxed_positions_A": [[0.38, 1.06, 6.77], [-3.34, 14.1, 6.77], [1.54, 3.4, 7.76], [-2.17, 11.75, 7.77], [1.57, 8.51, 7.57], [-2.15, 16.74, 7.57], [-6.44, 10.11, 8.1], [-2.72, 15.14, 8.1], [-4.8, 10.95, 8.36], [-1.08, 14.31, 8.36], [6.58, 9.45, 8.55], [2.86, 5.7, 8.56], [0.08, 6.86, 9.33], [3.8, 8.3, 9.33], [0.16, 1.53, 9.42], [-3.56, 13.62, 9.42], [-2.56, 15.86, 10.1], [1.16, 9.39, 10.1], [1.38, 4.23, 10.27], [-2.33, 10.92, 10.27], [3.0, 5.03, 10.53], [-0.71, 10.13, 10.53], [2.52, 6.69, 11.09], [-1.2, 18.56, 11.08], [-5.0, 11.73, 11.13], [-1.28, 13.52, 11.13], [-3.81, 14.36, 12.04], [-0.09, 10.89, 12.04], [-0.15, 15.96, 12.18], [3.57, 9.29, 12.18], [1.03, 8.43, 13.03], [4.75, 6.72, 13.03], [0.97, 3.41, 13.07], [-2.74, 11.74, 13.07], [0.49, 5.05, 13.67], [-3.23, 10.1, 13.67], [2.08, 5.88, 13.94], [5.8, 9.27, 13.94], [-1.42, 14.41, 14.03], [-5.14, 10.84, 14.03], [-0.42, 11.82, 14.82], [-4.14, 13.43, 14.82], [-0.42, 16.62, 14.82], [3.3, 8.63, 14.82], [-3.14, 10.84, 15.61], [0.58, 4.31, 15.61], [0.8, 9.27, 15.7], [-2.92, 15.98, 15.7], [-5.05, 10.1, 15.97], [-1.33, 15.15, 15.97], [-5.53, 11.74, 16.57], [-1.82, 13.51, 16.57], [1.84, 6.72, 16.61], [5.56, 8.43, 16.61], [3.02, 9.29, 17.46], [-0.69, 15.96, 17.46], [-0.72, 10.91, 17.61], [2.99, 4.24, 17.61], [0.46, 3.38, 18.46], [-3.26, 11.77, 18.46], [0.4, 8.46, 18.5], [4.12, 6.69, 18.5], [-0.09, 10.1, 19.1], [3.63, 5.05, 19.1], [-5.93, 10.93, 19.37], [-2.21, 14.32, 19.37], [5.44, 9.36, 19.46], [1.72, 5.79, 19.46], [-1.0, 16.87, 20.25], [2.72, 8.38, 20.25], [-1.0, 11.57, 20.25], [-4.71, 13.68, 20.25], [3.72, 5.79, 21.04], [0.0, 9.36, 21.04], [0.22, 4.22, 21.13], [-3.5, 10.93, 21.13], [1.81, 5.05, 21.4], [-1.9, 10.1, 21.4], [1.33, 6.69, 22.0], [5.04, 8.46, 22.0], [-6.17, 11.77, 22.04], [-2.45, 13.48, 22.04], [2.46, 4.24, 22.89], [-1.28, 10.92, 22.89], [-1.36, 15.93, 23.08], [2.42, 9.31, 22.98], [-0.15, 18.55, 23.92], [3.56, 6.67, 23.96], [-0.24, 13.52, 24.02], [-3.94, 11.73, 23.99], [-0.72, 15.17, 24.59], [-4.42, 10.06, 24.54], [0.95, 5.85, 24.8], [4.65, 9.29, 24.78], [-2.6, 14.41, 25.05], [-6.31, 10.82, 24.98], [-1.52, 11.87, 25.7], [2.22, 3.28, 25.71], [-1.58, 16.66, 25.71], [2.16, 8.57, 25.6], [-4.28, 10.76, 26.52], [-0.57, 14.49, 26.56], [-0.32, 19.36, 26.68], [3.4, 5.87, 26.77], [-6.13, 10.11, 26.96], [-2.41, 15.13, 27.05], [0.73, 1.59, 27.54], [-2.97, 13.55, 27.64], [0.74, 6.68, 27.4], [4.45, 8.48, 27.31], [1.83, 9.07, 28.23], [-1.78, 16.15, 28.41], [0.38, 11.16, 6.77], [4.1, 14.1, 6.77], [1.54, 13.51, 7.76], [5.26, 11.75, 7.77], [-5.86, 8.51, 7.57], [-2.15, 6.64, 7.57], [1.0, 10.11, 8.1], [-2.72, 5.04, 8.1], [2.64, 10.95, 8.36], [-1.08, 4.21, 8.36], [-0.86, 9.45, 8.55], [2.86, 15.8, 8.56], [0.08, 16.96, 9.33], [-3.64, 8.3, 9.33], [0.16, 11.63, 9.42], [3.87, 13.62, 9.42], [-2.56, 5.76, 10.1], [-6.28, 9.39, 10.1], [1.38, 14.33, 10.27], [5.1, 10.92, 10.27], [3.0, 15.13, 10.53], [6.72, 10.13, 10.53], [-4.92, 6.69, 11.09], [-1.2, 8.46, 11.08], [2.44, 11.73, 11.13], [-1.28, 3.42, 11.13], [3.62, 14.36, 12.04], [-0.09, 0.79, 12.04], [-0.15, 5.86, 12.18], [-3.87, 9.29, 12.18], [1.03, 18.53, 13.03], [-2.69, 6.72, 13.03], [0.97, 13.51, 13.07], [4.69, 11.74, 13.07], [0.49, 15.15, 13.67], [4.21, 10.1, 13.67], [2.08, 15.98, 13.94], [-1.64, 9.27, 13.94], [-1.42, 4.31, 14.03], [2.3, 10.84, 14.03], [-0.42, 1.72, 14.82], [3.3, 13.43, 14.82], [-0.42, 6.52, 14.82], [-4.14, 8.63, 14.82], [4.3, 10.84, 15.61], [0.58, 14.41, 15.61], [-6.64, 9.27, 15.7], [-2.92, 5.88, 15.7], [2.39, 10.1, 15.97], [-1.33, 5.05, 15.97], [1.9, 11.74, 16.57], [-1.82, 3.41, 16.57], [1.84, 16.82, 16.61], [-1.87, 8.43, 16.61], [-4.41, 9.29, 17.46], [-0.69, 5.86, 17.46], [6.71, 10.91, 17.61], [2.99, 14.34, 17.61], [0.46, 13.48, 18.46], [4.18, 11.77, 18.46], [0.4, 18.56, 18.5], [-3.32, 6.69, 18.5], [7.35, 10.1, 19.1], [3.63, 15.15, 19.1], [1.5, 10.93, 19.37], [-2.21, 4.22, 19.37], [-2.0, 9.36, 19.46], [1.72, 15.89, 19.46], [-1.0, 6.77, 20.25], [-4.71, 8.38, 20.25], [-1.0, 1.47, 20.25], [2.72, 13.68, 20.25], [-3.71, 5.79, 21.04], [0.0, 19.46, 21.04], [0.22, 14.32, 21.13], [3.94, 10.93, 21.13], [1.81, 15.15, 21.4], [5.53, 10.1, 21.4], [1.33, 16.79, 22.0], [-2.39, 8.46, 22.0], [1.27, 11.77, 22.04], [-2.45, 3.38, 22.04], [2.44, 14.34, 22.89], [6.17, 10.91, 22.89], [-1.29, 5.84, 23.01], [-5.06, 9.31, 23.03], [-0.12, 8.45, 23.89], [-3.84, 6.66, 23.91], [-0.18, 3.41, 23.95], [3.52, 11.74, 23.96], [-0.67, 5.06, 24.52], [3.03, 10.07, 24.5], [0.9, 15.97, 24.81], [-2.81, 9.28, 24.76], [-2.55, 4.31, 24.91], [1.14, 10.81, 24.88], [5.93, 11.88, 25.68], [2.21, 13.35, 25.72], [-1.55, 6.55, 25.63], [-5.28, 8.58, 25.67], [3.12, 10.76, 26.47], [-0.55, 4.34, 26.46], [-0.36, 9.25, 26.56], [-4.03, 5.85, 26.64], [1.27, 10.1, 26.88], [-2.4, 5.0, 26.92], [0.68, 11.68, 27.45], [4.46, 13.51, 27.47], [0.8, 16.81, 27.34], [-2.89, 8.41, 27.27], [-5.56, 9.1, 28.35], [-1.77, 5.99, 28.26], [0.63, 18.94, 46.96], [3.59, 11.85, 46.86], [1.07, 16.81, 46.24], [1.42, 11.57, 46.16], [4.4, 8.49, 46.0], [0.7, 13.55, 45.21], [-2.31, 16.62, 45.01], [2.35, 8.37, 44.96], [-0.13, 16.92, 44.33], [1.88, 10.51, 44.2], [4.87, 8.68, 42.2], [-0.57, 12.37, 42.04], [4.39, 10.81, 41.45], [1.6, 12.67, 41.35], [-1.39, 15.73, 41.22], [2.32, 10.68, 40.38], [5.33, 7.61, 40.23], [-1.8, 12.5, 40.14], [3.15, 7.32, 39.56], [-1.34, 10.36, 39.38], [0.63, 19.02, 37.45], [3.57, 11.99, 37.28], [1.09, 16.89, 36.68], [1.41, 11.68, 36.59], [4.39, 8.6, 36.46], [0.68, 13.66, 35.62], [-2.32, 16.72, 35.48], [2.32, 8.48, 35.39], [-0.15, 17.02, 34.79], [1.87, 10.61, 34.63], [4.79, 8.69, 32.72], [-0.65, 12.28, 32.47], [4.31, 10.79, 31.84], [1.53, 12.6, 31.81], [-1.47, 15.64, 31.89], [2.27, 10.65, 30.79], [5.32, 7.48, 30.86], [-1.86, 12.45, 30.55], [3.17, 7.21, 30.13], [-1.41, 10.29, 29.84], [-1.85, 15.57, 46.96], [1.11, 8.48, 46.86], [-1.41, 13.44, 46.24], [-1.06, 8.2, 46.16], [1.92, 5.12, 46.0], [-1.78, 10.19, 45.21], [-4.78, 13.25, 45.01], [-0.13, 5.0, 44.96], [-2.6, 13.56, 44.33], [-0.6, 7.15, 44.2], [2.39, 5.31, 42.2], [-3.04, 9.0, 42.04], [1.91, 7.44, 41.45], [-0.88, 9.3, 41.35], [-3.87, 12.36, 41.22], [-0.16, 7.32, 40.38], [2.85, 4.24, 40.23], [-4.28, 9.13, 40.14], [0.68, 3.95, 39.56], [-3.82, 7.0, 39.38], [-1.85, 15.65, 37.45], [1.09, 8.62, 37.28], [-1.39, 13.52, 36.68], [-1.07, 8.32, 36.59], [1.92, 5.24, 36.46], [-1.8, 10.3, 35.62], [-4.8, 13.36, 35.48], [-0.16, 5.11, 35.39], [-2.62, 13.65, 34.79], [-0.61, 7.24, 34.63], [2.28, 5.23, 32.66], [-3.08, 8.93, 32.59], [1.83, 7.39, 31.96], [-0.96, 9.27, 31.83], [-3.93, 12.32, 31.64], [-0.17, 7.28, 30.82], [2.79, 4.2, 30.68], [-4.41, 9.15, 30.72], [0.63, 3.96, 29.91], [-4.09, 6.99, 29.98], [-4.33, 12.2, 46.96], [-1.37, 5.11, 46.86], [-3.89, 10.07, 46.24], [3.9, 14.94, 46.16], [-0.56, 1.76, 46.0], [-4.26, 6.82, 45.21], [0.17, 19.98, 45.01], [4.83, 11.74, 44.96], [-5.08, 10.19, 44.33], [4.36, 13.88, 44.2], [-0.09, 1.95, 42.2], [1.91, 15.74, 42.04], [-0.57, 4.08, 41.45], [-3.35, 5.93, 41.35], [-6.35, 9.0, 41.22], [-2.64, 3.95, 40.38], [0.37, 0.88, 40.23], [0.68, 15.87, 40.14], [5.63, 10.68, 39.56], [1.13, 13.73, 39.38], [-4.33, 12.29, 37.45], [-1.39, 5.25, 37.28], [-3.87, 10.16, 36.68], [-3.55, 4.95, 36.59], [-0.56, 1.87, 36.46], [-4.28, 6.93, 35.62], [-7.27, 9.99, 35.48], [4.8, 11.84, 35.39], [-5.1, 10.29, 34.79], [4.35, 13.98, 34.63], [-0.19, 2.0, 32.58], [1.87, 15.65, 32.63], [-0.67, 4.11, 31.8], [-3.43, 5.89, 31.85], [-6.47, 9.07, 31.77], [-2.73, 3.95, 30.8], [0.3, 0.88, 30.65], [0.56, 15.77, 30.78], [5.55, 10.66, 29.93], [1.02, 13.72, 29.89]], "largest_force_eV_per_A": 0.026}, "notes_on_the_results": {"warnings": ["Ba₃W₂O₉'s bare levels, and so the dipole, are those of its partly filled plane, and may be far from a real surface's. So may the line-up, where the crystals hardly bond."]}, "run_times": ["structure search with the learned potential PET-MAD and D3 (344 atoms): 1,227 s on 16 vCPUs (AMD EPYC).", "r²SCAN+rVV10 potentials and edges of a bulk crystal in our DFT code, 2 runs (20 to 28 atoms): 8 to 11 s each on 16 vCPUs (AMD EPYC, Intel Xeon).", "HSE06 band edges of a bulk crystal in our DFT code (28 atoms): 9 s on 60 vCPUs (AMD EPYC).", "HSE06 band edges of a bulk crystal in our DFT code (20 atoms): 20 s on 16 vCPUs (AMD EPYC).", "r²SCAN+rVV10 relaxation of a slab in our DFT code, 3 runs (120 to 344 atoms): 144 to 1,670 s each on 16 vCPUs (AMD EPYC, Intel Xeon).", "r²SCAN+rVV10 single point of a slab in our DFT code, 3 runs (120 to 344 atoms): 69 to 815 s each on 16 vCPUs (Intel Xeon)."]}